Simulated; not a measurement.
{"material": "P-62m SrP(10-10) on F-43m CdS(110)", "family": "junctions of semiconductors and insulators", "design": {"substrate": "CdS F-43m", "film": "SrP", "fit": 1}, "method": "One abrupt interface between two stoichiometric slabs in vacuum, at 0 K, with the film strained to the substrate. Indices are on the axes of each space group's standard setting. Each crystal was relaxed beforehand in r²SCAN+rVV10 in VASP. The learned potential PET-MAD ranked its faces and endings, and with D3 chose the arrangement, and but for magnetic metals and some other magnets set the film's thinning and inner displacements and each slab's far face, which DFT holds as they are. r²SCAN+rVV10 in our DFT code (PAW, 480 eV, dipole correction) relaxed up to 6 Å on each side of the interface, and the same atoms of each slab alone, for up to three pairs of endings. The values are those of the pair with the highest work of separation less the cost of its two cuts, which is the potential's less what the bare slabs gain in DFT. Band edges are those of the unstrained bulk crystals in HSE06, plus any spin–orbit shift from r²SCAN in VASP, lined up by the atoms' potentials in each slab's middle, and followed to the interface along any field there.", "check_against_measurements": {"summary": "The valence offsets were compared with published measurements on 103 pairs, whatever face was measured, and the conduction offsets on 40, many of them derived from measured gaps. They were 0.91 and 0.93 eV off (root mean square). Half of the valence offsets were within 0.38 eV, but 19 missed by over 1 eV, and the worst by 3.9 eV. Sorted afterwards, those with a face that is said to be made neutral by a partly filled plane, or with a warning of a field, did no better than predicting no change, and those with a gap of over 6 eV were about 1.2 eV off. The work and the dipole are unchecked. About a fifth of the library was added after this comparison: most of its magnets, ordered alloys and semimetals, every crystal of over 24 atoms, and those with Pr, Nd or a noble gas.", "properties": {"valence offset": {"bar": "missed, with a mean error in a change of 0.92 eV, against a bar of 0.35 and 1.76 for predicting no change", "least_change_taken_as_resolved": "0.95 eV"}, "conduction offset": {"bar": "missed, with a mean error in a change of 0.70 eV, against a bar of 0.35 and 1.42 for predicting no change", "least_change_taken_as_resolved": "0.95 eV"}}}, "known_limit": "Our DFT code often warns that a k-mesh, which is shifted off Γ, lacks the crystal's symmetry. For 107 bulk crystals with that warning, the HSE06 gaps were within 0.1 eV of VASP's. Its effect on the slabs is untested.", "warnings": ["Nothing tests how far the two crystals would react in time, or whether this interface could be grown. Other faces, endings or oxygen contents can give very different values."], "caution": "Some of these results are doubtful; see the notes after them.", "substrate": {"formula": "CdS", "space_group": "F-43m", "lattice_lengths_A": [5.862, 5.862, 5.862], "face": "(110)", "cells_in_the_ending": 1, "outer_planes_before_relaxing": "CdS, CdS at 2.1 Å", "on_the_relaxed_bare_face": "each element's outermost atom lies at a depth of 0.0 Å for S and 0.7 Å for Cd", "hse06_gap_eV": 2.11, "r2scan_rvv10_gap_without_spin_orbit_coupling_eV": 1.5, "spin_orbit_coupling_included": true, "bare_ionisation_energy_eV": 6.69, "bare_electron_affinity_eV": 4.58}, "film": {"formula": "SrP", "space_group": "P-62m", "lattice_lengths_A": [8.055, 8.055, 6.027], "face": "(10-10)", "cells_in_the_ending": 1, "outer_planes_before_relaxing": "SrP₂, Sr at 0.4 Å, Sr₂P₂ at 2.5 Å", "on_the_relaxed_bare_face": "each element's outermost atom lies at a depth of 0.0 Å for Sr and 0.2 Å for P", "note": "The lattice lengths are the unstrained crystal's, and the bare levels the strained film's.", "hse06_gap_eV": 1.14, "r2scan_rvv10_gap_without_spin_orbit_coupling_eV": 0.73, "spin_orbit_coupling_included": true, "bare_ionisation_energy_eV": 3.28, "bare_electron_affinity_eV": 2.15}, "fit": "1 cell of SrP(10-10) on 2 of CdS(110), with [0001] along [001], in 48.6 Å² and 92 atoms; the film is strained by +2.9% and −2.7% in the plane and −0.1% along its normal", "values": {"valence_offset_eV": 2.0, "conduction_offset_eV": 1.02, "work_of_separation_J_per_m2": 1.03, "shortest_distance_across_A": 2.53, "interface_dipole_eV": -1.42, "alignment": "staggered (type II), with the lower conduction edge in CdS and the higher valence edge in SrP"}, "standard_errors": {"valence_offset_eV": 0.2, "conduction_offset_eV": 0.2, "interface_dipole_eV": 0.2}, "definitions": {"valence_offset_eV": "The film's valence edge less the substrate's.", "conduction_offset_eV": "The film's conduction edge less the substrate's.", "work_of_separation_J_per_m2": "The energy to part the interface into two relaxed slabs, with the film still strained.", "shortest_distance_across_A": "The shortest distance between an atom of the substrate and one of the film.", "interface_dipole_eV": "How far joining raises the film's levels against the substrate's, from where a common vacuum level puts them.", "standard_errors": "Rough allowances for tied endings, a field in a slab, charge in r²SCAN's bands or a semimetal's gap on the k-mesh. They aren't statistical, and leave out the method's own error."}, "search": ["the learned potential PET-MAD, with D3's dispersion, relaxed 32 placings, and has a work of separation of 1.08 J/m² for this one", "CdS ends, before relaxing and in one cell of its face, in CdS, CdS at 2.1 Å", "SrP ends, before relaxing and in one cell of its face, in SrP₂, Sr at 0.4 Å, Sr₂P₂ at 2.5 Å"], "other_endings": [], "bonding": "shortest distance across 2.53 Å (P–Cd, the film's atom first); contacts within 1.17 times their covalent radii and 0.7 Å of both atoms' shortest: P–Cd 2.1 per nm² at 2.53 Å, Sr–S 4.1 per nm² at 2.86–3.18 Å", "structure": {"cell_A": [[0.0, 5.862, 0.0], [-8.29, 0.0, 0.0], [0.0, 0.0, 64.0]], "symbols": "Cd S Cd S Cd S Cd S Cd S Cd S Cd S Cd S Cd S Cd S Cd S Cd S Cd S Cd S Cd S Cd S Cd S Cd S Cd S Cd S Cd S Cd S Sr P P Sr Sr Sr P P Sr P P Sr Sr P P Sr Sr Sr P P Sr P P Sr Sr P P Sr Sr Sr P P Sr P P Sr Sr P P Sr Sr Sr P P Sr P P Sr", "substrate_atoms": 44, "positions_from_the_learned_potential_A": [[-4.14, 0.44, 8.19], [-2.06, 1.59, 7.54], [-2.07, 2.96, 9.64], [-4.14, 4.42, 9.8], [-4.14, 0.05, 11.87], [-2.07, 1.51, 11.78], [-2.07, 2.93, 13.88], [-4.15, 4.4, 13.88], [-4.15, 0.0, 15.95], [-2.07, 1.47, 15.95], [-2.07, 2.93, 18.03], [-4.15, 4.4, 18.03], [-4.15, 0.0, 20.1], [-2.07, 1.47, 20.1], [-2.07, 2.93, 22.17], [-4.15, 4.4, 22.17], [-4.13, 5.83, 24.25], [-2.13, 1.52, 24.33], [-2.28, 2.87, 26.5], [-4.13, 4.57, 26.5], [-4.42, 0.18, 28.66], [-2.03, 1.47, 28.71], [-8.28, 0.44, 8.19], [-6.21, 1.59, 7.54], [-6.21, 2.96, 9.64], [-8.28, 4.42, 9.8], [-8.29, 0.05, 11.87], [-6.21, 1.51, 11.78], [-6.22, 2.93, 13.88], [0.0, 4.4, 13.88], [0.0, 0.0, 15.95], [-6.22, 1.47, 15.95], [-6.22, 2.93, 18.03], [0.0, 4.4, 18.03], [0.0, 0.0, 20.1], [-6.22, 1.47, 20.1], [-6.22, 2.93, 22.17], [0.0, 4.4, 22.17], [-0.04, 0.11, 24.09], [-6.2, 1.47, 24.22], [-6.17, 3.14, 26.14], [-0.16, 4.27, 26.04], [-0.18, 0.38, 27.43], [-6.45, 1.62, 28.09], [-3.14, 1.09, 56.46], [-0.87, 5.14, 56.25], [-0.87, 2.91, 56.26], [-6.47, 4.02, 56.22], [-2.48, 4.02, 54.0], [-7.96, 1.09, 54.07], [-5.01, 5.82, 54.17], [-5.01, 2.22, 54.17], [-6.3, 4.01, 51.92], [-0.83, 5.17, 51.74], [-0.88, 2.86, 51.75], [-3.52, 1.08, 51.58], [-7.67, 1.08, 49.59], [-4.97, 5.17, 49.42], [-5.02, 2.86, 49.42], [-2.15, 4.01, 49.25], [-6.6, 4.04, 47.1], [-3.8, 1.1, 47.1], [-0.9, 5.82, 47.1], [-0.82, 2.22, 47.1], [-2.15, 4.01, 44.95], [-4.97, 5.17, 44.77], [-5.02, 2.86, 44.78], [-7.67, 1.08, 44.61], [-3.52, 1.08, 42.62], [-0.83, 5.17, 42.45], [-0.88, 2.86, 42.45], [-6.3, 4.01, 42.28], [-2.45, 4.04, 40.13], [-7.94, 1.1, 40.13], [-5.04, 5.82, 40.13], [-4.96, 2.22, 40.13], [-6.3, 4.01, 37.98], [-0.83, 5.17, 37.8], [-0.88, 2.86, 37.81], [-3.52, 1.08, 37.63], [-7.67, 1.08, 35.65], [-4.97, 5.17, 35.48], [-5.02, 2.86, 35.48], [-2.16, 4.01, 35.25], [-6.63, 4.05, 33.24], [-3.73, 1.08, 33.18], [-0.84, 5.82, 33.05], [-0.83, 2.23, 33.09], [-2.21, 3.92, 30.77], [-4.97, 5.11, 30.97], [-4.88, 2.92, 31.19], [-7.33, 1.22, 30.76]], "relaxed_positions_A": [[-4.14, 0.44, 8.19], [-2.06, 1.59, 7.54], [-2.07, 2.96, 9.64], [-4.14, 4.42, 9.8], [-4.14, 0.05, 11.87], [-2.07, 1.51, 11.78], [-2.07, 2.93, 13.88], [-4.15, 4.4, 13.88], [-4.15, 0.0, 15.95], [-2.07, 1.47, 15.95], [-2.07, 2.93, 18.03], [-4.15, 4.4, 18.03], [-4.15, 0.0, 20.1], [-2.07, 1.47, 20.1], [-2.07, 2.93, 22.17], [-4.15, 4.4, 22.17], [-4.15, 5.84, 24.27], [-2.14, 1.53, 24.31], [-2.31, 2.9, 26.49], [-4.17, 4.6, 26.49], [-4.43, 0.22, 28.73], [-2.09, 1.53, 28.67], [-8.28, 0.44, 8.19], [-6.21, 1.59, 7.54], [-6.21, 2.96, 9.64], [-8.28, 4.42, 9.8], [-8.29, 0.05, 11.87], [-6.21, 1.51, 11.78], [-6.22, 2.93, 13.88], [0.0, 4.4, 13.88], [0.0, 0.0, 15.95], [-6.22, 1.47, 15.95], [-6.22, 2.93, 18.03], [0.0, 4.4, 18.03], [0.0, 0.0, 20.1], [-6.22, 1.47, 20.1], [-6.22, 2.93, 22.17], [0.0, 4.4, 22.17], [-0.06, 0.1, 24.12], [-6.22, 1.48, 24.22], [-6.19, 3.16, 26.16], [-0.18, 4.31, 26.08], [-0.21, 0.44, 27.46], [-6.47, 1.65, 28.12], [-3.08, 1.03, 56.5], [-0.81, 5.07, 56.29], [-0.81, 2.85, 56.29], [-6.41, 3.96, 56.26], [-2.42, 3.96, 54.04], [-7.9, 1.03, 54.11], [-4.95, 5.75, 54.21], [-4.95, 2.16, 54.21], [-6.24, 3.95, 51.96], [-0.77, 5.11, 51.78], [-0.82, 2.8, 51.79], [-3.46, 1.02, 51.61], [-7.61, 1.02, 49.63], [-4.91, 5.11, 49.46], [-4.96, 2.8, 49.46], [-2.09, 3.95, 49.29], [-6.54, 3.98, 47.14], [-3.74, 1.04, 47.14], [-0.84, 5.76, 47.14], [-0.76, 2.16, 47.14], [-2.09, 3.95, 44.99], [-4.91, 5.11, 44.81], [-4.96, 2.8, 44.82], [-7.61, 1.02, 44.64], [-3.46, 1.02, 42.65], [-0.77, 5.11, 42.49], [-0.82, 2.8, 42.49], [-6.24, 3.95, 42.32], [-2.39, 3.98, 40.17], [-7.88, 1.04, 40.16], [-4.98, 5.76, 40.17], [-4.9, 2.16, 40.16], [-6.24, 3.95, 38.02], [-0.77, 5.11, 37.84], [-0.82, 2.8, 37.85], [-3.46, 1.02, 37.67], [-7.61, 1.02, 35.68], [-4.91, 5.11, 35.52], [-4.96, 2.8, 35.51], [-2.1, 3.95, 35.29], [-6.57, 3.98, 33.28], [-3.69, 1.01, 33.2], [-0.79, 5.76, 33.06], [-0.78, 2.16, 33.12], [-2.17, 3.84, 30.86], [-4.94, 5.03, 30.98], [-4.85, 2.82, 31.18], [-7.29, 1.14, 30.81]], "largest_force_eV_per_A": 0.027}, "notes_on_the_results": {"warnings": ["The slab of SrP carries a field, by which its levels are put 0.29 eV higher at the interface than in its middle. The values are less sure for that.", "Alone, the slab of SrP has states deep in its gap, as a face that isn't fully reconstructed does. Its bare levels, the dipole and the work may therefore be far from a real surface's, and so may the line-up where the crystals hardly bond.", "In r²SCAN's narrower gaps the two crystals' bands overlap, so charge that passes between them may make the offsets too small."]}, "run_times": ["structure search with the learned potential PET-MAD and D3 (92 atoms): 210 s on 16 vCPUs (Intel Xeon).", "r²SCAN+rVV10 potentials and edges of a bulk crystal in our DFT code, 2 runs (2 to 12 atoms): 7 to 13 s each on 16 vCPUs (AMD EPYC, Intel Xeon).", "HSE06 band edges of a bulk crystal in our DFT code, 2 runs (2 to 12 atoms): 7 to 15 s each on 16 vCPUs (AMD EPYC, Intel Xeon).", "r²SCAN+rVV10 relaxation of a slab in our DFT code, 3 runs (44 to 92 atoms): 39 to 286 s each on 16 vCPUs (AMD EPYC, Intel Xeon).", "r²SCAN+rVV10 single point of a slab in our DFT code, 3 runs (44 to 92 atoms): 21 to 178 s each on 16 vCPUs (AMD EPYC)."]}